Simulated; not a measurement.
{"formula": "CaPdO3", "space_group": "P2_1/m", "property": "Bader charges", "method": {"name": "r²SCAN, with Bader's analysis of the density", "program": "our DFT code", "known_error": "In our tests on over 100 crystals, our DFT code's and VASP's mean charges of an element differed by 0.01 e in the median, and by about 0.3 e at most, in perchlorates, where our DFT code's match a calculation with all the electrons."}, "notes": ["Sites are numbered by element in the order of the structure's list, and are given only where an element's atoms differ by 0.05 e or more.", "A Bader charge is not an oxidation state: in a salt it's usually smaller, and in an alloy it also counts how the atoms share the space.", "Our own script averages the atoms' charges, and gives any maximum of the density on a bond between two like atoms of a non-metal or metalloid to those atoms."], "caution": "The crystal's structure or ground state is in some doubt; see the notes after the results.", "values": {"mean_charges_e": {"Ca": 1.59, "Pd": 1.45, "O": -1.01}, "charges_of_unlike_sites_e": {"O1": -0.98, "O2": -0.9, "O3": -1.02, "O4": -0.97, "O5": -1.18, "O6": -1.04, "O7": -0.89, "O8": -1.17, "O9": -0.97}, "mean_basin_volumes_Å3": {"Ca": 10.9, "Pd": 11.1, "O": 11.5}}, "structure": {"cell": {"a": 8.906, "b": 3.127, "c": 12.464, "beta": 102.61}, "sites": [["Ca", "2e", 0.0083, 0.25, 0.3498], ["Ca", "2e", 0.3337, 0.25, 0.0573], ["Ca", "2e", 0.3921, 0.25, 0.3387], ["Pd", "2e", 0.0045, 0.25, 0.8948], ["Pd", "2e", 0.3569, 0.25, 0.8062], ["Pd", "2e", 0.7325, 0.25, 0.4583], ["O", "2e", 0.1235, 0.25, 0.78], ["O", "2e", 0.1183, 0.25, 0.1776], ["O", "2e", 0.1235, 0.25, 0.5453], ["O", "2e", 0.4107, 0.25, 0.5408], ["O", "2e", 0.5835, 0.25, 0.8089], ["O", "2e", 0.6066, 0.25, 0.0849], ["O", "2e", 0.6551, 0.25, 0.2947], ["O", "2e", 0.7871, 0.25, 0.6208], ["O", "2e", 0.8795, 0.25, 0.0148]], "relaxed_in": "r²SCAN", "starting_structure": "a guess, made by putting other elements into another crystal's structure, and relaxing or resizing it with learned potentials"}, "ground_state": {"method": "r²SCAN", "program": "our DFT code", "energy_above_hull_meV_per_atom": 0, "magnetic_order": "none"}, "notes_on_the_results": {"notes": ["The remaining notes are on the crystal's structure and ground state.", "An estimate puts this formula's other structure higher. It rests on a stored DFT result in our DFT code's r²SCAN+rVV10, shifted by a fit to the scale of our DFT code's r²SCAN. Only the shift depends on a structure that a learned potential relaxed.", "In our tests on compounds of Rh, Ir, Pd, Pt or Au with oxygen or a halogen, so narrow a gap in r²SCAN was typically 45 to 65% narrower than HSE06's, which may itself be too wide."]}, "run_times": {"this_property": ["Our DFT code, r²SCAN single point with Bader charges (30 atoms, 120 k-points): 23 s on 16 vCPUs (AMD EPYC)."]}}